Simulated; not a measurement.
{"formula": "FrSr(BH4)3", "space_group": "P2_12_12", "property": "relaxed structure and formation energy", "method": {"name": "r²SCAN", "program": "dft", "known_error": "On compounds other than oxides and halides in our tests, it missed measured formation enthalpies by 0.06 eV per atom and volumes by 1.6% on average."}, "notes": ["The values with spin–orbit coupling rest on a further run, with no atom moved. All the others leave it out.", "The hull is built from a list of measured and predicted phases of these elements, in the same method. Most of those were relaxed by a learned potential and then loosely by DFT, which in a few left the potential's cell as it was.", "The formation energy leaves out zero-point energy, which matters with so much hydrogen.", "A label such as B1 counts that element's sites, in the structure's order.", "Nearly all the compounds of Fr from which the hull is built are copies of like elements' compounds, so a missing competing phase is likelier than usual.", "Francium has no stable isotope, so this crystal is radioactive.", "The gap in r²SCAN is typically 20 to 30% too narrow, by our tests."], "structure": {"cell": {"a": 7.933, "b": 8.234, "c": 6.109}, "sites": [["Fr", "2a", 0, 0, 0.0436], ["Sr", "2b", 0, 0.5, 0.4822], ["B", "2b", 0, 0.5, 0.9827], ["B", "4c", 0.1887, 0.8134, 0.5611], ["H", "4c", 0.0754, 0.5993, 0.0953], ["H", "4c", 0.1029, 0.4275, 0.8701], ["H", "4c", 0.0578, 0.7733, 0.6491], ["H", "4c", 0.1934, 0.2804, 0.3173], ["H", "4c", 0.2084, 0.7439, 0.3862], ["H", "4c", 0.181, 0.9597, 0.5297]], "relaxed_in": "r²SCAN", "before_relaxation": {"source": "a guess, made by putting other elements into another crystal's structure, with its cell estimated from like compounds, by learned potentials and a fit to DFT's volumes", "space_group": "P2_12_12", "cell": {"a": 8.294, "b": 8.316, "c": 6.142}, "sites": [["Fr", "2a", 0, 0, 0.0488], ["Sr", "2b", 0, 0.5, 0.4913], ["B", "2b", 0, 0.5, 0.9926], ["B", "4c", 0.2172, 0.7911, 0.5703], ["H", "4c", 0.0787, 0.5939, 0.1045], ["H", "4c", 0.0947, 0.4223, 0.8795], ["H", "4c", 0.1243, 0.7322, 0.7025], ["H", "4c", 0.1456, 0.2506, 0.3777], ["H", "4c", 0.1915, 0.7435, 0.3847], ["H", "4c", 0.2011, 0.9381, 0.576]]}}, "values": {"formation_energy_eV_per_atom": -0.453, "energy_above_hull_meV_per_atom": 0, "band_gap_eV": 6.22, "gap_is_direct": true, "least_direct_gap_eV": 6.22, "density_g_per_cm3": 2.96, "volume_Å3_per_atom": 11.74, "magnetic_order": "none", "formation_energy_with_spin_orbit_eV_per_atom": -0.453, "band_gap_with_spin_orbit_eV": 6.21, "least_direct_gap_with_spin_orbit_eV": 6.21, "dimensions_of_bonding": 3, "is_polar": false, "nearest_neighbours_Å": {"B–H": 1.21, "Sr–H": 2.51, "Fr–H": 3.08}, "neighbours": {"Fr": "16 H at 3.08 to 3.57 Å", "Sr": "12 H at 2.51 to 2.67 Å", "B1 and B2": "4 H at 1.21 to 1.22 Å", "H1 and H6": "1 B at 1.22 Å, 1 Sr at 2.55 to 2.57 Å and 2 Fr at 3.31 to 3.57 Å", "H2, H3, H4 and H5": "1 B at 1.21 to 1.22 Å, 1 Sr at 2.51 to 2.67 Å and 1 Fr at 3.08 to 3.40 Å"}, "shortest_distances_of_other_pairs_Å": {"Sr–B": 2.92, "Fr–B": 3.65}, "lowest_mixture_of_other_formulas": [{"formula": "Sr(BH4)2", "space_group": "Fddd", "share_of_atoms": 0.647, "formation_energy_eV_per_atom": -0.427, "structure_is_by_analogy": true}, {"formula": "FrBH4", "space_group": "P4_2/nmc", "share_of_atoms": 0.353, "formation_energy_eV_per_atom": -0.432, "structure_is_by_analogy": true}], "energy_above_that_mixture_meV_per_atom": -24}, "notes_on_the_results": {"notes": ["DFT reaches this structure both by itself and after a learned potential has taken the relaxation's first steps. No distortion of lower symmetry was looked for, except any that an order of spins or orbitals brings, so the crystal may be unstable against one.", "Through its 12 H, Sr shares edges with 6 B. Through its 4 H, each B shares edges with 2 Sr. That count leaves out Fr.", "The formation energy is relative to bcc Fr (a calculated form, as the solid has never been made), fcc Sr (ferromagnetic in r²SCAN, unlike the real metal; the moments lower that metal by about 8 meV per Sr atom), α-rhombohedral B and H₂ molecules.", "Another structure of this formula, one built by analogy with a form of CsSrB₃H₁₂, in space group P2_12_12 too, lies 1 meV per atom above the crystal, which counts as a tie, and its volume is about 4% larger.", "No moments survive from a start with parallel spins.", "The band gap is direct, at Γ."]}, "run_times": {"relaxation_and_ground_state": ["The learned potential PET-MAD, first guess at the structure, which DFT may not use (34 atoms): 30 s on 4 vCPUs (AMD EPYC).", "r²SCAN single point, 3 runs (34 atoms): from 15 s (16 k-points) to 1.8 min (24 k-points, spin-polarised) on 4 vCPUs (Intel Xeon), summing to 2.9 min.", "r²SCAN single point (34 atoms, 96 k-points): 17 s on 16 vCPUs (Intel Xeon).", "r²SCAN relaxation, 3 runs (34 atoms): from 31 s (16 k-points, 4 steps) to 93 s (24 k-points, 19 steps) on 16 vCPUs, summing to 3.0 min.", "r²SCAN single point with band energies, 2 runs (34 atoms, 24 k-points): 17 s (bands at 18 k-points) and 21 s (bands at 35 k-points) on 16 vCPUs (Intel Xeon).", "r²SCAN+SOC single point with band energies (34 atoms, 16 k-points, bands at 10 k-points): 35 s on 16 vCPUs (AMD EPYC).", "Together these used 86 vCPU-minutes."]}}